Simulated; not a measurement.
{"formula": "Fr2CaI2Cl2", "space_group": "I4/mmm", "property": "orbital make-up of the electronic states", "method": {"name": "r²SCAN+rVV10, with Löwdin's projections of the states", "program": "our DFT code", "known_error": "In our tests on 61 crystals, our DFT code and VASP agreed within 0.05 eV on a centre and 1 point on a share nine times in ten, but another choice of orbitals often changes a share by 10 to 60% of itself, and typically moves a centre by 0.1 eV, or by 0.3 for an early metal's d and 0.7 for a metal's p."}, "notes": ["Our DFT code projects the states on free atoms' orbitals, made orthogonal by Löwdin's method, and our own script averages over energy, so counts and shares are approximate.", "A shell's centre is the mean energy of the middle 80% of its filled states, over all its element's atoms, and its marks are the means around their 10% and 90% points. Its count includes its share of the bonds, so a formally empty shell has one too.", "Energies are from the valence-band top, and states are counted down to −17 eV. A shell may have gaps between its marks, so its centre is a mean and needn't be a level. Weight in a distant band can pull a mark far out, and the centre too.", "The shares of the highest filled and the lowest empty state are means over any states that are degenerate with them. Those within 0.3 eV can differ, since a flatter band nearby can outweigh that state.", "The rest of the states lies in shells that aren't named, such as most elements' outer s, or in no orbital, as between the atoms. At the lowest empty state it is so large that the named shells are a poor description. Most metals' empty p shells aren't projected on, so their neighbours' counts and shares take in part of that weight.", "The empty d shell of Ca is projected on for the shares, and not for the counts.", "The d shell of Ca is wide enough to take in part of the neighbours' states, so its weight in the filled states can be too high.", "These states are calculated without spin–orbit coupling, which would split I 5p.", "The remaining notes are on the crystal's structure and ground state.", "Nearly all the compounds of Fr from which the hull is built are copies of like elements' compounds, so a missing competing phase is likelier than usual.", "The gap of a halide in r²SCAN+rVV10 is typically 25 to 35% too narrow, by our tests.", "With spin–orbit coupling a gap in r²SCAN+rVV10 is usually too narrow, so it needn't be nearer the real one than the gap without."], "values": {"filled_shells": {"I 5p": {"electrons_per_atom": 5.7, "centre_eV": -0.44, "lower_mark_eV": -1.1, "upper_mark_eV": -0.1}, "Cl 3p": {"electrons_per_atom": 5.8, "centre_eV": -2.14, "lower_mark_eV": -3.0, "upper_mark_eV": -1.5}}, "shares_within_0.3_eV_of_the_valence_band_top_percent": {"I 5p": 92, "Cl 3p": 4, "Ca 3d": 1, "the rest": 3}, "shares_within_0.3_eV_of_the_conduction_band_bottom_percent": {"Ca 3d": 61, "Cl 3p": 1, "the rest": 38}, "shares_of_the_highest_filled_state_percent": {"I 5p": 96, "Cl 3p": 2, "the rest": 2}, "shares_of_the_lowest_empty_state_percent": {"the rest": 100}}, "structure": {"cell": {"a": 5.485, "c": 19.085}, "sites": [["Fr", "4e", 0, 0, 0.3679], ["Ca", "2a", 0, 0, 0], ["I", "4e", 0, 0, 0.1637], ["Cl", "4c", 0, 0.5, 0]], "relaxed_in": "r²SCAN+rVV10", "starting_structure": "a guess, made by putting other elements into another crystal's structure, with its cell estimated from like compounds, by learned potentials and a fit to DFT's volumes"}, "ground_state": {"method": "r²SCAN+rVV10", "program": "our DFT code", "energy_above_hull_meV_per_atom": 0, "magnetic_order": "none"}, "run_times": {"this_property": ["Our DFT code, r²SCAN+rVV10 single point with density of states, 2 runs (7 atoms, 5×5×5 k-mesh, 11×11×11 k-mesh for the density of states): 27 to 31 s each on 16 vCPUs (Intel Xeon).", "Of these, the runs added for the analysis of the shells (methods run: r²SCAN+rVV10) used 8.3 vCPU-minutes.", "Of these, the runs added for the analysis of the band edges (methods run: r²SCAN+rVV10) used 7.2 vCPU-minutes.", "A calculation may also rest on runs that weren't added for it."]}}